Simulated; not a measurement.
{"reaction": "Ti(CH3)2Cp2 + HCl → Ti(CH3)Cp2Cl + CH4", "what": "Protolysis in the gas: the Cl of HCl takes the place of CH3 on Ti, and that leaves with its H.", "abbreviations": {"Cp": "cyclopentadienyl, C5H5"}, "about": "One reaction of two uncharged molecules in the gas. The first is a precursor for atomic layer or chemical vapour deposition, a fragment of one or the product of its earlier exchanges, and the other a co-reactant, etchant, by-product or radical that it may meet. Such reactions run where doses overlap, and are only analogues of those on a surface. The reaction was listed by rule, so the same pair may react faster in another way, and its molecules may never have been made. Each is taken as a monomer, though some, such as BH3 and many of Al's, dimerise. Formulas show which atoms are joined, and no multiple bonds.", "method": {"program": "PySCF 2.15.1, in Gaussian basis sets with density fitting. Elements beyond Kr have scalar-relativistic core potentials, and lighter ones no relativity.", "search": "The learned potential OrbMol-v2 searched each molecule's shapes, conformers and spins. It sought the path from random guesses with the bonds half made, and by drawing the free molecules together, and followed each saddle down on both sides. Isomers of one complex are taken to interconvert freely.", "structures": "The lowest few forms of each molecule and the lowest path's saddles were relaxed in ωB97X-D3(BJ), in def2-TZVP with def2-SVP on C and H. So were that path's intermediates, and the reactants' complex and the deepest one where the potential binds them by over 34 kJ/mol, in one whole spin. That functional also gave the harmonic vibrations (by finite differences), the dipoles, the Mayer bond orders and the Hirshfeld charges, whose free atoms are spherical, spin-restricted Hartree–Fock ones.", "energies": "Single points on those structures in def2-TZVPD, with no counterpoise correction. ωB97M-V is the main method, and each molecule has the spin that is lowest in it. Open shells are unrestricted, and so is a singlet saddle, pair's complex or molecule with a partly filled d shell, where ωB97X-D3(BJ) finds that lower. Those states were tested for stability only in that functional, from which the others start. The d⁰ molecules of Cr, Ru and Os were tested too, unless a doubt says otherwise, but are taken as open shells only where all four functionals prefer that by 8 kJ/mol or more, since exact exchange favours it. Other singlet molecules are restricted and untested. r²SCAN has no exact exchange, and usually puts barriers too low. Spin–orbit coupling is left out, but for the levels of free O, OH and halogen atoms, which are from separate first-order PBE0 runs in our DFT code.", "thermal_terms": "Ideal gases at 1 bar, of rigid rotors with unscaled harmonic vibrations, each in one conformer. The entropy of modes under about 100 cm⁻¹ is damped by Grimme's formula. All the methods share these terms.", "rates": "Transition-state theory from the free reactants over each saddle, with Eckart's tunnelling. That is in series with their meeting, as hard spheres 5 Å across, and with the products' parting, by detailed balance with such a meeting (or for a single product, with its falling apart at kT/h). They're forward rates, in the limit of high pressure, with any complex in a steady state. An error of 10 kJ/mol changes one eightfold at 300 °C. The shared entropies' error can be tenfold too, and isn't in the spread."}, "known_errors": ["Against measurements on small molecules, ωB97M-V missed three of our five marks. Its reaction enthalpies are off by 7 kJ/mol on average (8%) in 27 cases with no transition metal, which passed, and by 20 (24%) in 14 with one, which missed. Its 16 rates of abstraction are off threefold on average, which passed. Its 12 other rates are off twentyfold, and their changes between like cases by 106%, which missed. The worst are its only two of transition metals: Ti(NMe2)4 with NH3 is ten million times too slow, for no known reason, and Fe(CO)4 with H2, which changes spin, 20,000 times too fast. Its 20 activation energies are off by 7 kJ/mol (42%), which missed. In that order CCSD(T), which lacks that Ti case, is off by 6%, 16%, elevenfold, eightfold and 21%. Four more cases have no calculated rate. Nearly all the rates are of silanes and germanes, and none is of Mo, W, Ru, Rh or Ir, nor of an exchange between centres, a silylation, an addition to an oxo or a transfer of O.", "In 47 random cases with a rate, most of them small, a separate search from other random starts gave one over ten times higher in 1 (2%), by 300,000 times, and over ten times lower in 2.", "DFT refines only the potential's lowest saddle for a stage, unless that fails. "], "molecules": {"Ti(CH3)2Cp2": {"spin": "singlet", "reacting_bonds": ["Ti–C 2.14 Å, order 1.11"], "dipole_D": 1.65, "symmetry_number": 2}, "HCl": {"spin": "singlet", "reacting_bonds": ["H–Cl 1.28 Å, order 0.99"], "dipole_D": 1.26, "symmetry_number": 1}, "Ti(CH3)Cp2Cl": {"spin": "singlet", "reacting_bonds": ["Ti–Cl 2.32 Å, order 1.06"], "dipole_D": 3.89, "symmetry_number": 1}, "CH4": {"spin": "singlet", "reacting_bonds": ["H–C 1.10 Å, order 1.00"], "dipole_D": 0.0, "symmetry_number": 12}}, "reaction_enthalpy_at_298_K_kJ_mol": {"ωB97M-V": -183.2, "PW6B95-D3(BJ)": -193.6, "PBE0-D3(BJ)": -189.1, "r²SCAN-D4": -194.4, "range": "11.2 kJ/mol, 6% of their mean size", "signs": "agree"}, "of_which_zero_point_kJ_mol": 11.4, "reaction_entropy_at_298_K_J_mol_K": -2.8, "ωB97M-V_reaction_free_energy_at_1_bar_kJ_mol": {"100 °C": -182.1, "200 °C": -181.4, "300 °C": -180.4, "400 °C": -179.2}, "paths": [{"whole_spin": "singlet", "tries": 324, "path": "The lowest found. A lower one may exist.", "stages": [{"saddle_between": "the reactants' complex and the products' complex, by descents on the potential, whose saddle is like this one", "imaginary_mode_cm-1": "1039i", "enthalpy_over_the_free_reactants_at_298_K_kJ_mol": {"ωB97M-V": 15.2, "PW6B95-D3(BJ)": 2.8, "PBE0-D3(BJ)": -3.8, "r²SCAN-D4": -8.5, "range": "23.7 kJ/mol, of values near zero", "signs": "differ"}, "of_which_zero_point_kJ_mol": 5.5, "entropy_at_298_K_J_mol_K": -160.3, "parting": ["Ti–C 2.24 Å, order 0.81", "H–Cl 1.55 Å, order 0.55"], "forming": ["Ti–Cl 3.65 Å, order 0.15", "H–C 1.43 Å, order 0.33"], "charge_on_the_first_reactants_atoms_e": 0.26, "structure_Å": "Ti 0.00 0.00 0.00; C 0.47 0.02 2.19; H 1.06 0.79 2.71; H -0.51 0.50 1.97; H 0.24 -0.78 2.91; C -1.91 1.02 0.24; H -1.77 2.02 0.70; H -2.59 0.44 0.88; H -2.42 1.18 -0.72; C 1.96 0.56 -1.14; H 2.69 -0.22 -1.37; C 0.87 0.98 -1.94; H 0.62 0.61 -2.93; C 0.19 2.01 -1.25; H -0.69 2.54 -1.59; C 0.86 2.21 -0.01; H 0.55 2.91 0.77; C 1.96 1.34 0.04; H 2.67 1.22 0.86; C 0.58 -2.12 -0.80; H 1.61 -2.33 -1.08; C 0.04 -2.32 0.49; H 0.60 -2.68 1.35; C -1.31 -1.91 0.47; H -1.99 -1.90 1.32; C -1.63 -1.50 -0.85; H -2.60 -1.14 -1.19; C -0.46 -1.62 -1.63; H -0.39 -1.40 -2.69; Cl 2.98 -1.37 1.58; H 1.61 -0.65 1.64"}]}], "rates": {"°C": [100, 200, 300, 400], "log10_rate_constant_cm3_per_molecule_and_s": {"ωB97M-V": [-16.6, -16.1, -15.8, -15.5], "PW6B95-D3(BJ)": [-15.0, -14.8, -14.7, -14.5], "PBE0-D3(BJ)": [-14.3, -14.2, -14.2, -14.1], "r²SCAN-D4": [-13.6, -13.7, -13.7, -13.7], "range": [3.0, 2.4, 2.1, 1.8]}, "ωB97M-V_log10_chance_per_collision": [-7.2, -6.8, -6.5, -6.2], "ωB97M-V_limited_at_300_°C_by": "a saddle", "ωB97M-V_tunnelling_factor_at_the_highest_saddle": [1.9, 1.5, 1.3, 1.2]}, "run_times": ["search over shapes, conformers and spins, with the learned potential OrbMol-v2, 2 runs (26 to 29 atoms): 190 to 214 s each on 16 vCPUs (AMD EPYC).", "ωB97X-D3(BJ) relaxations and vibrations, and single points in four functionals, in PySCF (29 atoms): 4,002 s on 8 vCPUs (AMD EPYC).", "search over shapes, conformers and spins, with the learned potential OrbMol-v2, 2 runs (2 to 5 atoms): 9 to 10 s each on 4 vCPUs (AMD EPYC, Intel Xeon).", "ωB97X-D3(BJ) relaxations and vibrations, and single points in four functionals, in PySCF, 2 runs (2 to 5 atoms): 8 to 15 s each on 4 vCPUs (AMD EPYC).", "ωB97X-D3(BJ) relaxations and vibrations, and single points in four functionals, in PySCF (26 atoms): 2,692 s on 16 vCPUs (Intel Xeon).", "search for a reaction's path, with the learned potential OrbMol-v2, 2 runs (31 atoms): 2,515 to 4,428 s each on 16 vCPUs (AMD EPYC).", "ωB97X-D3(BJ) saddle search and vibrations, and single points in four functionals, in PySCF (31 atoms): 3,312 s on 16 vCPUs (AMD EPYC)."]}